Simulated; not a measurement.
{"title": "Electromigration barriers: the divacancy in TiSi2", "crystal": {"formula": "TiSi2", "structure": "C54", "space group": "Fddd (70)", "r²SCAN conventional cell's edges in Å, and its angles": [4.779, 8.228, 8.522, 90.0, 90.0, 90.0]}, "method": "Plane-wave PAW DFT in our DFT code, in a periodic cell of 96 sites, at the perfect crystal's lattice at 0 K, with no spin–orbit coupling or zero-point energy. The learned potential PET-MAD proposed the starting structures, and gives none of the values. Structures and vibrations are r²SCAN's, without spin, with 0.25 eV of Gaussian smearing and k-points about 0.25 Å⁻¹ apart. Energies are single points on an interpolated mesh that is three times as fine, extrapolated from 0.15 eV of smearing to none, each with a search for lower electronic and magnetic states at 0.38 Å⁻¹. PBEsol and RPBE take those structures, scaled to their own volumes of the crystal. The smooth cutoff's middle is 360 eV in r²SCAN and 360 eV in the others. Each energy is corrected to zero pressure, by r²SCAN's stress and bulk modulus. The vibrations of form 3, form 2 and the saddle of hop 1 were run separately, in 25 minutes on an H100, and aren't among its listed runs.", "lab_check": "This method missed its lab check. The main method differed from the measured values of 12 energies of vacancies' formation and migration by 12% on average; 5 elements' activation energies of self-diffusion by 3% on average; 5 elements' diffusion coefficients at high temperatures by a factor of 6.9 on average (all too low); 7 tracers' activation energies in compounds by 27% on average (5 too high); and 4 tracers' diffusion coefficients in compounds by a factor of 110 on average (all too low). Those are in Al, Co, Cu, Mo, MoSi2, Ni2Si, Ni3Al, NiAl, TiAl and W, and we found no firm value for Ru, Rh or Ir. Only the compounds' tracers were outside our limits. Compounds were taken as exactly stoichiometric, though a slight excess of one element can move their energies by more than these misses.", "our_tests": "In r²SCAN, in five or six crystals of high symmetry, cells of over twice the size moved 24 single defects' formation energies by 2% on average (0.13 eV at most), and 10 vacancies' barriers by 2% (0.08 eV). One of those cells' 9 searches for an interstitial missed its lowest form, by 0.2 eV. Denser k-points moved such energies by under 1% on average, and prefactors by up to threefold. A second search, on another potential, repeated 20 of 20 defects' barriers, and VASP's single points differed on 13 by under 1% on average (0.04 eV at most). A search can still miss a lower form or route. ", "about": "As this defect travels it carries 1 Si atom the other way and 1 Ti atom the other way. A migration barrier is the highest saddle of the lowest route found on which the defect advances without end, over the lowest form that has the same atoms, which needn't lie on that route. How much it carries depends on its number too, so the activation energy adds its formation energy, with atoms taken from or given to the bulk. That is an effective energy at 300 °C, with the chemical potentials that the bulk's single defects set at the exact composition. Rates are from classical harmonic transition-state theory, with the forms in equilibrium with each other, and are poor for barriers under about 0.15 eV. All methods use r²SCAN's vibrations of all the free atoms, in which any mode under 1.0 THz counts as that, but for a saddle's unstable one. Diffusion is that of a walk on the listed hops. A hop with no prefactor of its own takes that of r²SCAN's limiting one, and a form with no vibrations of its own takes the entropy of r²SCAN's lowest. The walk's count of parallel paths can be threefold off. The temperatures stand for a working chip, an accelerated test and the hottest step in making its wiring, at zero pressure. The current's force isn't calculated here. Lengths are in Å, volumes in Å³, charges in e and moments in μB. Bader charges are rough, and are left out where the program found their basins unstable.", "search": {"about": "The potential tried hops of near atoms of either element into an empty site, and of two in a chain where one alone fell back. The defect had to stay within about 5 Å across, with at most three further misplaced atoms or empty sites. It sought no saddle over 7 eV. r²SCAN screened the likely hops by single points, and refined the lowest routes by climbing-image elastic bands.", "on the potential": {"forms": 143, "elastic bands": 680}, "in r²SCAN": {"single points": 32, "relaxations": 6, "elastic bands": 4}}, "effective formation energy of its lowest form, eV": {"r²SCAN": 4.53, "PBEsol": 4.73, "RPBE": 4.16, "spread": "0.56 eV, or 13% of their mean size"}, "binding energy of form 1 against its parts far apart (Si vacancy and Ti vacancy), in eV, positive if bound": {"r²SCAN": 0.54, "PBEsol": 0.54, "RPBE": 0.48}, "supercell": [[0.0, 8.2276, 8.5219], [0.0, -8.2276, 8.5219], [9.5573, -8.2276, 0.0]], "perfect crystal, in r²SCAN": {"Si": {"mean Bader charge": -0.62, "mean Bader volume": 16.1}, "Ti": {"mean Bader charge": 1.25, "mean Bader volume": 9.7}}, "forms, with energies over each method's lowest": [{"form": 1, "energy, eV": {"r²SCAN": 0.0, "PBEsol": 0.0, "RPBE": 0.0}, "in r²SCAN": {"parts": [{"part": "Si vacancy", "neighbours": {"Ti": "1 at 2.53, 2 at 2.76, 1 at 2.78", "Si": "1 at 2.53, 1 at 2.57, 1 at 2.63, 1 at 2.66, 1 at 2.77"}, "neighbours in the perfect cell": {"Si": "2 at 2.52, 1 at 2.67, 2 at 2.79", "Ti": "2 at 2.55, 2 at 2.74, 1 at 2.78"}, "neighbours' mean Bader charges": {"Ti": 1.25, "Si": -0.63}}, {"part": "Ti vacancy", "neighbours": {"Si": "2 at 2.41, 1 at 2.48, 1 at 2.74, 1 at 2.75, 3 at 2.77, 1 at 2.84"}, "neighbours in the perfect cell": {"Si": "4 at 2.55, 4 at 2.74, 2 at 2.78"}, "neighbours' mean Bader charges": {"Si": -0.51}}], "the parts' distances from each other": [2.55], "structure": {"elements, in order": "Si63Ti31", "positions": [[8.3666, -4.9422, 6.409], [-0.0058, 1.3335, 8.543], [-0.0132, 6.9062, 8.5282], [8.3569, -11.6141, 10.6501], [8.3606, -8.9513, 10.6621], [0.0081, -2.8191, 12.7812], [0.0017, 2.799, 12.787], [5.9679, -3.392, 6.3932], [5.9833, -0.7205, 6.389], [7.1764, -2.7738, 8.5271], [7.1646, -13.69, 8.5161], [5.9824, -7.5081, 10.6542], [5.9692, -4.8404, 10.6489], [7.1679, -6.8916, 12.7908], [7.1667, -9.592, 4.2483], [8.3597, -3.3803, 10.6526], [8.4445, -8.8722, 2.2237], [-0.0148, -2.7742, 4.2505], [0.0106, 2.7716, 4.2697], [8.3652, -7.5102, 14.9207], [8.3667, -13.0725, 6.3917], [0.0123, -6.9083, 8.5343], [-0.0024, -1.2662, 8.4891], [1.1104, 0.6343, 2.224], [1.1975, -4.8501, 10.6583], [2.3769, 1.3566, 4.2835], [2.3816, -1.3419, 12.7885], [1.1862, -3.3656, 6.3875], [1.1841, -0.6914, 6.3311], [2.3789, -2.7744, 8.5158], [2.3899, 2.7661, 8.5339], [3.5852, 0.7142, 6.3966], [3.5914, -4.8311, 14.9139], [4.7803, 1.3448, 8.5216], [4.8061, -9.555, 8.5059], [3.585, -3.3932, 10.6521], [3.5779, -0.7239, 10.6554], [4.798, -2.7841, 12.777], [4.7668, -5.4427, 4.261], [5.9597, 0.6994, 10.6322], [5.9708, -4.8342, 2.1348], [7.0728, -6.8514, 4.1895], [7.1697, -9.5837, 12.7865], [5.9854, -3.3927, 14.9133], [6.0755, -8.8734, 6.3658], [7.1712, -10.9946, 8.5203], [7.1896, -5.479, 8.5067], [1.2024, 4.832, 6.3953], [1.1954, -0.7217, 14.9211], [2.4058, 5.4717, 8.5047], [2.3775, -5.4545, 8.5318], [1.1819, 0.7271, 10.65], [1.1915, 3.389, 10.6512], [2.3822, 1.3413, 12.7832], [2.4108, -1.3555, 4.222], [3.5831, -3.3943, 2.1257], [3.5936, -8.9486, 10.634], [4.7638, -2.7764, 4.257], [4.7663, -5.4512, 12.7833], [3.5776, -7.5044, 6.3942], [3.5692, -4.8291, 6.393], [4.7724, -6.8981, 8.5249], [4.7785, -1.3342, 8.5128], [1.205, -2.0889, 2.1046], [0.0073, 4.1243, 8.5254], [1.1929, -6.1713, 6.3916], [0.0007, -0.0014, 12.7901], [8.3581, -6.1466, 2.1178], [7.1793, -0.0078, 8.5306], [8.3617, -10.2911, 6.399], [7.1704, -4.1336, 12.7807], [1.2094, 2.0707, 6.4233], [1.1907, -2.0476, 10.6468], [-0.004, -4.1191, 8.5235], [3.6077, -2.0442, 14.9025], [2.3939, -4.1096, 12.7848], [3.5765, 2.0618, 10.6533], [2.3957, -0.0029, 8.5265], [5.978, -10.2897, 10.6521], [4.7832, -4.1132, -0.0016], [5.9462, -6.1563, 6.3915], [4.7736, -8.2261, 4.2579], [8.3643, -2.0798, 6.389], [7.1723, -4.1313, 4.2737], [8.3574, -6.1695, 10.6723], [7.1907, -8.2034, 8.5201], [3.5624, -6.1976, 10.6654], [2.3792, -8.2207, 8.5328], [3.5613, -2.0361, 6.3769], [2.386, -4.1159, 4.2579], [5.9756, -6.1702, 14.913], [4.7704, -0.0028, 4.2581], [5.9878, -2.0433, 10.6499], [4.7763, -4.1213, 8.5214]]}}}, {"form": 2, "energy, eV": {"r²SCAN": 0.1, "PBEsol": 0.07, "RPBE": 0.07}, "in r²SCAN": {"parts": ["Si vacancy", "Ti vacancy"], "the parts' distances from each other": [2.78], "its vibrations' entropy over form 1's, with thermal expansion, in k": 0.3, "its share of these defects at 300 °C": 0.08}}, {"form": 3, "energy, eV": {"r²SCAN": 0.13, "PBEsol": 0.13, "RPBE": 0.12}, "in r²SCAN": {"parts": ["Si vacancy", "Ti vacancy"], "the parts' distances from each other": [2.74], "its vibrations' entropy over form 1's, with thermal expansion, in k": 0.5, "its share of these defects at 300 °C": 0.11}}, {"form": 4, "energy, eV": {"r²SCAN": 1.25, "PBEsol": 1.15, "RPBE": 1.14}, "in r²SCAN": {"parts": ["Ti vacancy", "Ti vacancy", "Ti on Si's site"], "the parts' distances from each other, from an antisite's lattice site": [3.19, 2.78, 2.55]}}, {"form": 5, "energy, eV": {"r²SCAN": 1.29, "PBEsol": 1.36, "RPBE": 1.27}, "in r²SCAN": {"parts": ["Si vacancy", "Si vacancy", "Si on Ti's site"], "the parts' distances from each other, from an antisite's lattice site": [4.89, 2.55, 2.55]}}], "hops, with energies likewise": [{"hop": 1, "from form": 1, "to form": 2, "moves": ["Si goes 3.14 Å along about ⟨11-1⟩, from Si's site to Si's site"], "saddle, eV": {"r²SCAN": 1.33, "PBEsol": 1.39, "RPBE": 1.26}, "r²SCAN Vineyard prefactor from form 1, THz": 12.0}, {"hop": 2, "from form": 1, "to form": 5, "moves": ["Si goes 2.46 Å along about ⟨21-2⟩, from Si's site to Ti's site"], "saddle, eV": {"r²SCAN": 1.47, "PBEsol": 1.5, "RPBE": 1.4}}, {"hop": 3, "from form": 4, "to form": 1, "moves": ["Ti goes 2.37 Å, from Si's site to Ti's site"], "saddle, eV": {"r²SCAN": 1.57, "PBEsol": 1.43, "RPBE": 1.41}, "r²SCAN Vineyard prefactor from form 1, THz": 120.0}, {"hop": 4, "from form": 2, "to form": 4, "moves": ["Ti goes 2.12 Å along about ⟨10-1⟩, from Ti's site to Si's site"], "saddle, eV": {"r²SCAN": 1.59, "PBEsol": 1.47, "RPBE": 1.45}, "r²SCAN Vineyard prefactor from form 1, THz": 110.0}], "directions": {"along a": {"the hops in one period of r²SCAN's route, each in some orientation and sense": [4, 3, 2, 2, 3, 4], "limiting hop": {"r²SCAN": 4, "PBEsol": 4, "RPBE": 4}, "migration barrier, eV": {"r²SCAN": 1.59, "PBEsol": 1.47, "RPBE": 1.45, "spread": "0.15 eV, or 10% of their mean size"}, "activation energy, with its formation, eV": {"r²SCAN": 6.12, "PBEsol": 6.19, "RPBE": 5.61, "spread": "0.58 eV, or 10% of their mean size"}, "r²SCAN migration volume": -3.1, "rates": {"r²SCAN unstable mode, i THz": 3.1, "r²SCAN Vineyard prefactor from form 1, in the fixed cell, THz": 110.0, "prefactor with thermal expansion, as used, THz": 37.0, "log10 of the passages over one such saddle each way, per second, over the number of defects in the lowest form": {"100 °C": {"r²SCAN": -8.0, "PBEsol": -6.2, "RPBE": -6.0, "spread": 2.0}, "300 °C": {"r²SCAN": -0.4, "PBEsol": 0.7, "RPBE": 0.8, "spread": 1.2}, "400 °C": {"r²SCAN": 1.6, "PBEsol": 2.6, "RPBE": 2.7, "spread": 1.1}}}, "log10 of the defect's own diffusion coefficient at 300 °C, in cm²/s": {"r²SCAN": -16.5, "PBEsol": -15.4, "RPBE": -15.2}, "limiting saddle, in r²SCAN": {"moving atoms": [{"element": "Ti", "off the straight line": 0.19, "neighbours": {"Si": "2 at 2.53, 1 at 2.58, 1 at 2.84, 1 at 3.04, 1 at 3.09, 1 at 3.14", "Ti": "1 at 3.00"}, "Bader charge": 1.26, "Bader volume": 12.5}], "structure": {"elements, in order": "Si63Ti31", "positions": [[8.3656, -4.9992, 6.3926], [-0.0245, 1.2729, 8.4419], [0.0002, 6.9084, 8.5359], [8.3547, -11.6025, 10.6403], [8.3761, -8.9724, 10.6523], [0.0053, -2.7887, 12.7827], [-0.0044, 2.7949, 12.7881], [5.9689, -3.3974, 6.3993], [5.9899, -0.7153, 6.3908], [7.1814, -2.7884, 8.5281], [7.1776, -13.6677, 8.5242], [5.9822, -7.5317, 10.6597], [5.9612, -4.8435, 10.6328], [7.1695, -6.9044, 12.7832], [7.1696, -9.8031, 4.3117], [8.3788, -3.3585, 10.6676], [8.4038, -8.9169, 2.2468], [-0.1062, -2.6712, 4.3712], [-0.0088, 2.7809, 4.2781], [8.367, -7.4762, 14.9176], [8.3682, -13.0568, 6.3977], [0.017, -6.9217, 8.5353], [-0.073, -1.378, 8.4016], [1.1281, 0.6274, 2.1977], [1.1941, -4.8699, 10.6733], [2.4029, 1.3601, 4.2838], [2.3831, -1.3412, 12.7937], [1.1628, -3.3901, 6.4176], [1.2855, -0.6613, 6.3893], [2.3802, -2.789, 8.5298], [2.4062, 2.7832, 8.5354], [3.5925, 0.7299, 6.4114], [3.6083, -4.8186, 14.9198], [4.7921, 1.3536, 8.5203], [4.8302, -9.5576, 8.5115], [3.5798, -3.41, 10.6541], [3.5835, -0.7391, 10.6652], [4.7789, -2.8148, 12.7658], [4.7319, -5.403, 4.2684], [5.9531, 0.6722, 10.6161], [5.977, -4.8166, 2.1237], [6.9417, -6.6713, 4.1108], [7.1682, -9.5646, 12.7827], [6.0218, -3.3792, 14.8864], [6.1116, -8.8976, 6.3816], [7.2812, -10.9078, 8.4256], [7.1825, -5.4569, 8.5009], [1.1853, 4.8346, 6.388], [1.1997, -0.7172, 14.9237], [2.3984, 5.4682, 8.5026], [2.3793, -5.4611, 8.5336], [1.168, 0.7281, 10.6304], [1.1808, 3.3813, 10.653], [2.3863, 1.3351, 12.7807], [2.4367, -1.368, 4.2263], [3.5806, -3.3933, 2.1235], [3.6057, -8.9497, 10.6315], [4.7695, -2.7681, 4.2636], [4.7676, -5.4649, 12.7838], [3.5974, -7.5017, 6.387], [3.5581, -4.8305, 6.3942], [4.7856, -6.8964, 8.5159], [4.7901, -1.3289, 8.5134], [1.1922, -2.0928, 2.1361], [0.0114, 4.1186, 8.5138], [1.1955, -6.1747, 6.3892], [0.0067, -0.0007, 12.7907], [8.3722, -6.168, 2.1281], [7.1891, -0.012, 8.5302], [7.158, -4.1886, 12.751], [1.2494, 2.0913, 6.4103], [-0.7746, 0.2208, 5.2265], [1.1865, -2.0523, 10.6422], [0.0156, -4.1548, 8.5572], [3.6348, -2.0426, 14.9046], [2.3789, -4.1293, 12.7931], [3.5795, 2.0595, 10.651], [2.4132, -0.017, 8.5507], [5.9942, -10.2992, 10.6413], [4.8118, -4.08, -0.0147], [5.9625, -6.1722, 6.3766], [4.8012, -8.2441, 4.2573], [8.367, -2.0644, 6.3896], [7.1612, -4.0671, 4.27], [8.3591, -6.1785, 10.6499], [7.1989, -8.1799, 8.5222], [3.5661, -6.2101, 10.6592], [2.3955, -8.2212, 8.5237], [3.554, -2.0382, 6.3879], [2.3503, -4.0856, 4.2685], [5.9841, -6.166, 14.915], [4.7699, -0.0007, 4.2633], [5.9841, -2.0564, 10.6511], [4.7776, -4.1216, 8.5214]]}}}, "along b": {"the hops in one period of r²SCAN's route, each in some orientation and sense": [4, 3, 1, 4, 3, 1], "limiting hop": {"r²SCAN": 4, "PBEsol": 4, "RPBE": 4}, "energies and rates": "the same as along a", "log10 of the defect's own diffusion coefficient at 300 °C, in cm²/s": {"r²SCAN": -16.0, "PBEsol": -15.0, "RPBE": -14.8}}, "along c": {"the hops in one period of r²SCAN's route, each in some orientation and sense": [4, 3, 2, 2, 3, 4], "limiting hop": {"r²SCAN": 4, "PBEsol": 4, "RPBE": 4}, "energies and rates": "the same as along a", "log10 of the defect's own diffusion coefficient at 300 °C, in cm²/s": {"r²SCAN": -16.0, "PBEsol": -14.9, "RPBE": -14.7}}}, "for reference, copper's vacancy, calculated alike": {"migration barrier, eV": {"r²SCAN": 0.81, "PBEsol": 0.82, "RPBE": 0.69}, "activation energy, with its formation, eV": {"r²SCAN": 1.96, "PBEsol": 2.07, "RPBE": 1.68}}, "doubts": ["Some of these results are doubtful; see the notes after them."], "notes_on_the_results": {"doubts": ["The potential's search left paths untried or unsettled that might be lower."]}, "run_times": ["r²SCAN relaxation of the crystal, and its stresses in each functional, in our DFT code (6 atoms): 114 s on 16 vCPUs (AMD EPYC).", "r²SCAN relaxation in our DFT code, 3 runs (94 to 96 atoms): 8 to 11 s each on one H200.", "r²SCAN single point, with a search for lower electronic states, in our DFT code, 10 runs (94 to 96 atoms): 14 to 23 s each on one H200.", "PBEsol single point, with a search for lower electronic states, in our DFT code, 10 runs (94 to 96 atoms): 11 to 15 s each on one H200.", "RPBE single point, with a search for lower electronic states, in our DFT code, 10 runs (94 to 96 atoms): 11 to 19 s each on one H200.", "r²SCAN vibrations in our DFT code, 5 runs (94 to 96 atoms): 12 to 491 s each on one H200.", "search for forms and paths on a learned potential (94 atoms): 3,838 s on 16 vCPUs (AMD EPYC).", "r²SCAN single points on proposed structures in our DFT code, 6 runs (94 atoms): 41 to 176 s each on 16 vCPUs (AMD EPYC).", "r²SCAN relaxation in our DFT code, 4 runs (94 atoms): 36 to 65 s each on 16 vCPUs (AMD EPYC).", "r²SCAN climbing-image elastic band in our DFT code, 4 runs (94 atoms): 18 to 20 s each on one H200."]}